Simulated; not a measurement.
{"material": "Pm-3m YMg(110) on Cc Cu₂GeSe₃(010)", "family": "metals on semiconductors and insulators", "design": {"substrate": "Cu2GeSe3", "film": "YMg", "fit": 1}, "method": "One abrupt interface between two stoichiometric slabs in vacuum, at 0 K, with the film strained to the substrate. Each crystal was relaxed beforehand in r²SCAN+rVV10 in VASP. The learned potential PET-MAD ranked its faces and endings, and with D3 chose the arrangement, and but for a ferromagnet set the film's thinning and inner displacements and each slab's far face, which DFT holds as they are. r²SCAN+rVV10 in our DFT code (PAW, 480 eV, dipole correction) relaxed up to 6 Å on each side of the interface, and the same atoms of each slab alone, for up to three pairs of endings. The values are those of the pair with the highest work of separation less what its two cuts cost in the potential. Band edges are those of the unstrained bulk crystals in HSE06, plus any spin–orbit shift from r²SCAN in VASP, lined up by the atoms' potentials in each slab's middle, and followed to the interface along any field there.", "check_against_measurements": {"summary": "The barriers were compared with published measurements on 249 pairs, whatever face was measured and with a pair's two barriers related by its measured gap, and were 0.45 eV off for electrons and 0.53 for holes (root mean square), with the largest misses on wide gaps. Their differences between two substrates under one metal beat predicting none, though for electrons only narrowly without the gaps of over 5 eV, but those between two metals on one substrate didn't: they were 0.44 eV off against 0.38, though 70% of those measured at 0.2 eV or more had the right sign. The works were compared with those of 62 pairs, mostly from liquid drops on ceramics or glass and then raised by 28% (the median by which the solid metals' calculated surface energies exceed their liquids' measured surface tensions), and were 0.76 J/m² too high on average, most of all on nitrides, SiC and diamond, and their differences were worse than predicting none (1.04 against 0.54 J/m²). The dipole is unchecked. Where two metals' barriers were calculated to differ by 0.65 eV or more, the measured difference was typically a third of that, so a ranking of metals is the calculation's, and may not hold in real contacts. The 25 electron barriers that were calculated at 0.6 eV or less, with 1.5 eV or more for holes, were 0.5 eV too low on average. About a fifth of the library was added after this comparison: most of its magnets, ordered alloys and semimetals, every crystal of over 24 atoms, and those with Pr, Nd or a noble gas. Eleven electron barriers with those metals, seven of them Cr's, were then 0.77 eV off, or 0.43 without Cr on BN, which was 2.2 eV too low. Three more were stopped unfinished.", "properties": {"electron barrier": {"bar": "missed, with an error in a change of substrate of 0.63 eV, against a bar of 0.40 and 1.31 for predicting no change", "least_change_taken_as_resolved": "0.65 eV"}, "hole barrier": {"bar": "missed, with an error in a change of substrate of 0.80 eV, against a bar of 0.40 and 1.71 for predicting no change", "least_change_taken_as_resolved": "0.8 eV"}}, "failed": {"a barrier's change between two metals on one substrate": "an error of 0.44 eV, against a bar of 0.40 and 0.38 for predicting no change", "work of separation": "an error in a change of 1.04 J/m², against a bar of 0.45 and 0.54 for predicting no change"}}, "known_limit": "Against measurements of liquid metals on crystals with a gap, this method's works of separation did worse than predicting no change. They are those of ideal, clean faces, and can be many times the measured ones, above all on diamond, SiC and nitrides. Our DFT code often warns that a k-mesh, which is shifted off Γ, lacks the crystal's symmetry. For 107 bulk crystals with that warning, the HSE06 gaps were within 0.1 eV of VASP's. Its effect on the slabs is untested.", "warnings": ["Nothing tests whether the two crystals would react, or whether this interface could be grown. Other faces, endings or oxygen contents can give very different values."], "caution": "Some of these results are doubtful; see the notes after them.", "substrate": {"formula": "Cu2GeSe3", "space_group": "Cc", "lattice_lengths_A": [6.754, 11.783, 6.797], "face": "(010)", "cells_in_the_ending": 1, "outer_planes_before_relaxing": "CuGeSe₂, Cu₂Se₂ at 1.9 Å", "hse06_gap_eV": 0.48, "spin_orbit_coupling_included": true, "bare_ionisation_energy_eV": 5.32, "bare_electron_affinity_eV": 4.84}, "film": {"formula": "YMg", "space_group": "Pm-3m", "lattice_lengths_A": [3.802, 3.802, 3.802], "face": "(110)", "cells_in_the_ending": 1, "outer_planes_before_relaxing": "YMg, YMg at 2.7 Å", "bare_work_function_eV": 3.59}, "fit": "2 cells of YMg(110) on 1 of Cu₂GeSe₃(010), with [1-1-1] along [100], in 43.4 Å² and 68 atoms; the film is strained by +3.5% and +2.5% in the plane and −1.3% along its normal", "values": {"electron_barrier_eV": -0.08, "hole_barrier_eV": 0.56, "work_of_separation_J_per_m2": 2.47, "shortest_distance_across_A": 2.7, "interface_dipole_eV": -1.17}, "standard_errors": {"electron_barrier_eV": 0.2, "hole_barrier_eV": 0.2}, "definitions": {"electron_barrier_eV": "The substrate's conduction edge less the Fermi level.", "hole_barrier_eV": "The Fermi level less the substrate's valence edge.", "work_of_separation_J_per_m2": "The energy to part the interface into two relaxed slabs, with the film still strained.", "shortest_distance_across_A": "The shortest distance between an atom of the substrate and one of the film.", "interface_dipole_eV": "How far joining raises the film's levels against the substrate's, from where a common vacuum level puts them.", "standard_errors": "Rough allowances for tied endings, a field in a slab or charge in r²SCAN's bands. They aren't statistical, and leave out the method's own error."}, "search": ["the learned potential PET-MAD, with D3's dispersion, relaxed 32 placings, and has a work of separation of 2.47 J/m² for this one", "Cu₂GeSe₃ ends, before relaxing and in one cell of its face, in CuGeSe₂, Cu₂Se₂ at 1.9 Å", "YMg ends, before relaxing and in one cell of its face, in YMg, YMg at 2.7 Å"], "other_endings": [], "bonding": "shortest distance across 2.70 Å (Mg–Cu, the film's atom first); contacts within 1.17 times their covalent radii and 0.7 Å of both atoms' shortest: Mg–Cu 4.6 per nm² at 2.70 Å, Mg–Se 4.6 per nm² at 2.72–2.74 Å, Y–Se 9.2 per nm² at 2.76–2.89 Å, Mg–Ge 4.6 per nm² at 2.78–2.79 Å, Y–Ge 2.3 per nm² at 2.84 Å, Y–Cu 4.6 per nm² at 3.05–3.10 Å", "structure": {"cell_A": [[6.754, 0.0, 0.0], [2.229, 6.421, 0.0], [0.0, 0.0, 48.0]], "symbols": "Se Se Cu Ge Cu Se Se Cu Ge Cu Se Se Se Se Cu Ge Cu Se Se Cu Ge Cu Se Se Se Se Cu Ge Cu Se Se Cu Ge Cu Se Se Se Se Cu Ge Cu Se Se Cu Ge Cu Se Se Y Mg Y Mg Y Mg Y Mg Y Mg Y Mg Y Mg Y Mg Y Mg Y Mg", "substrate_atoms": 48, "positions_from_the_learned_potential_A": [[2.07, 3.98, 6.91], [4.34, 0.84, 6.82], [8.47, 6.19, 7.71], [4.05, 3.0, 7.58], [3.4, 0.12, 8.91], [5.52, 4.11, 9.02], [1.08, 0.87, 9.06], [7.79, 3.29, 8.99], [6.65, 0.15, 10.96], [4.47, 3.2, 10.98], [2.19, 4.08, 10.98], [4.37, 0.82, 11.0], [5.47, 4.04, 12.98], [1.09, 0.86, 12.99], [3.36, 0.0, 12.99], [7.74, 3.35, 13.01], [6.67, 0.03, 14.9], [2.17, 4.08, 14.93], [4.43, 0.86, 14.94], [4.4, 3.24, 14.97], [3.25, 0.14, 16.86], [7.86, 3.21, 16.87], [5.59, 4.07, 16.88], [0.98, 0.83, 16.88], [2.1, 4.04, 18.88], [4.47, 0.86, 18.88], [6.74, 0.0, 18.89], [4.36, 3.35, 18.9], [3.29, 0.03, 20.79], [5.55, 4.08, 20.82], [1.05, 0.86, 20.83], [7.78, 3.24, 20.86], [6.62, 0.14, 22.75], [4.48, 3.21, 22.77], [2.21, 4.07, 22.77], [4.36, 0.83, 22.78], [5.48, 4.02, 24.76], [1.09, 0.85, 24.77], [5.53, 6.37, 24.69], [7.76, 3.36, 24.85], [6.63, 0.03, 26.66], [2.18, 4.08, 26.88], [4.42, 0.85, 26.57], [4.38, 3.21, 26.69], [3.81, 0.53, 28.81], [1.21, 3.4, 29.0], [5.53, 4.04, 28.67], [1.07, 0.85, 28.64], [5.79, 1.85, 41.02], [6.91, 5.07, 41.18], [1.28, 3.46, 38.56], [4.67, 3.46, 38.49], [5.79, 1.85, 35.89], [6.91, 5.06, 35.89], [1.28, 3.47, 33.29], [4.66, 3.55, 33.12], [5.82, 1.86, 30.51], [6.86, 5.06, 30.8], [3.53, 5.07, 41.02], [2.42, 1.86, 41.18], [3.55, 0.25, 38.56], [0.18, 0.25, 38.49], [3.53, 5.06, 35.89], [2.42, 1.85, 35.89], [3.6, 0.28, 33.36], [0.27, 0.22, 33.12], [3.42, 4.96, 30.26], [2.39, 1.83, 30.84]], "relaxed_positions_A": [[2.07, 3.98, 6.91], [4.34, 0.84, 6.82], [8.47, 6.19, 7.71], [4.05, 3.0, 7.58], [3.4, 0.12, 8.91], [5.52, 4.11, 9.02], [1.08, 0.87, 9.06], [7.79, 3.29, 8.99], [6.65, 0.15, 10.96], [4.47, 3.2, 10.98], [2.19, 4.08, 10.98], [4.37, 0.82, 11.0], [5.47, 4.04, 12.98], [1.09, 0.86, 12.99], [3.36, 0.0, 12.99], [7.74, 3.35, 13.01], [6.67, 0.03, 14.9], [2.17, 4.08, 14.93], [4.43, 0.86, 14.94], [4.4, 3.24, 14.97], [3.25, 0.14, 16.86], [7.86, 3.21, 16.87], [5.59, 4.07, 16.88], [0.98, 0.83, 16.88], [2.1, 4.04, 18.88], [4.47, 0.86, 18.88], [6.74, 0.0, 18.89], [4.36, 3.35, 18.9], [3.29, 0.03, 20.79], [5.55, 4.08, 20.82], [1.05, 0.86, 20.83], [7.78, 3.24, 20.86], [6.62, 0.14, 22.75], [4.48, 3.21, 22.77], [2.21, 4.07, 22.77], [4.36, 0.83, 22.78], [5.48, 4.03, 24.74], [1.1, 0.85, 24.76], [5.53, 6.38, 24.7], [7.75, 3.37, 24.85], [6.62, 0.03, 26.63], [2.2, 4.08, 26.86], [4.4, 0.84, 26.6], [4.41, 3.2, 26.67], [3.99, 0.56, 28.9], [1.17, 3.38, 28.91], [5.52, 4.04, 28.68], [0.99, 0.87, 28.66], [5.78, 1.85, 41.06], [6.9, 5.06, 41.22], [1.27, 3.45, 38.6], [4.66, 3.45, 38.52], [5.78, 1.85, 35.93], [6.9, 5.06, 35.93], [1.28, 3.45, 33.33], [4.65, 3.54, 33.18], [5.85, 1.9, 30.59], [6.91, 5.05, 30.78], [3.52, 5.06, 41.06], [2.41, 1.85, 41.22], [3.54, 0.24, 38.6], [0.17, 0.24, 38.52], [3.52, 5.06, 35.93], [2.41, 1.85, 35.93], [3.57, 0.26, 33.38], [0.24, 0.21, 33.18], [3.45, 5.02, 30.23], [2.41, 1.87, 30.78]], "largest_force_eV_per_A": 0.02}, "notes_on_the_results": {"warnings": ["The Fermi level has reached r²SCAN's own conduction band, whose carriers hold it back, so the barriers are less sure. The edges are read just behind the relaxed atoms.", "A negative barrier's size isn't reliable, since the edges were corrected after the charge had settled, and the k-mesh misses the band's extremum. It means that there is little or no barrier, and that the other is about the gap."]}, "run_times": ["structure search with the learned potential PET-MAD and D3 (68 atoms): 140 s on 16 vCPUs (AMD EPYC).", "r²SCAN+rVV10 potentials and edges of a bulk crystal in our DFT code (12 atoms): 21 s on 16 vCPUs (AMD EPYC).", "HSE06 band edges of a bulk crystal in our DFT code (12 atoms): 28 s on 16 vCPUs (AMD EPYC).", "r²SCAN+rVV10 relaxation of a slab in our DFT code, 3 runs (20 to 68 atoms): 19 to 347 s each on 16 vCPUs (AMD EPYC, Intel Xeon).", "r²SCAN+rVV10 single point of a slab in our DFT code, 3 runs (20 to 68 atoms): 39 to 237 s each on 16 vCPUs (AMD EPYC, Intel Xeon)."]}